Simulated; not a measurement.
{"material": "Fm-3m Co(110) on P2₁/m HfS₃(001)", "family": "metals on semiconductors and insulators", "design": {"substrate": "HfS3", "film": "Co Fm-3m", "fit": 1}, "method": "One abrupt interface between two stoichiometric slabs in vacuum, at 0 K, with the film strained to the substrate. Indices are on the axes of each space group's standard setting. Each crystal was relaxed beforehand in r²SCAN+rVV10 in VASP. The learned potential PET-MAD ranked its faces and endings, and with D3 chose the arrangement, and but for magnetic metals and some other magnets set the film's thinning and inner displacements and each slab's far face, which DFT holds as they are. r²SCAN+rVV10 in our DFT code (PAW, 480 eV, dipole correction) relaxed up to 6 Å on each side of the interface, and the same atoms of each slab alone, for up to three pairs of endings. The values are those of the pair with the highest work of separation less the cost of its two cuts, which is the potential's less what the bare slabs gain in DFT. Band edges are those of the unstrained bulk crystals in HSE06, plus any spin–orbit shift from r²SCAN in VASP, lined up by the atoms' potentials in each slab's middle, and followed to the interface along any field there.", "check_against_measurements": {"summary": "The barriers were compared with published measurements on 249 pairs, whatever face was measured and with a pair's two barriers related by its measured gap, and were 0.45 eV off for electrons and 0.53 for holes (root mean square), with the largest misses on wide gaps. Their differences between two substrates under one metal beat predicting none, though for electrons only narrowly without the gaps of over 5 eV, but those between two metals on one substrate didn't: they were 0.44 eV off against 0.38, though 70% of those measured at 0.2 eV or more had the right sign. The works were compared with those of 62 pairs, mostly from liquid drops on ceramics or glass and then raised by 28% (the median by which the solid metals' calculated surface energies exceed their liquids' measured surface tensions), and were 0.76 J/m² too high on average, most of all on nitrides, SiC and diamond, and their differences were worse than predicting none (1.04 against 0.54 J/m²). The dipole is unchecked. Where two metals' barriers were calculated to differ by 0.65 eV or more, the measured difference was typically a third of that, so a ranking of metals is the calculation's, and may not hold in real contacts. The 25 electron barriers that were calculated at 0.6 eV or less, with 1.5 eV or more for holes, were 0.5 eV too low on average. About a fifth of the library was added after this comparison: most of its magnets, ordered alloys and semimetals, every crystal of over 24 atoms, and those with Pr, Nd or a noble gas. Eleven electron barriers with those metals, seven of them Cr's, were then 0.77 eV off, or 0.43 without Cr on BN, which was 2.2 eV too low. Three more were stopped unfinished.", "properties": {"electron barrier": {"bar": "missed, with an error in a change of substrate of 0.63 eV, against a bar of 0.40 and 1.31 for predicting no change", "least_change_taken_as_resolved": "0.65 eV"}, "hole barrier": {"bar": "missed, with an error in a change of substrate of 0.80 eV, against a bar of 0.40 and 1.71 for predicting no change", "least_change_taken_as_resolved": "0.8 eV"}}, "failed": {"a barrier's change between two metals on one substrate": "an error of 0.44 eV, against a bar of 0.40 and 0.38 for predicting no change", "work of separation": "an error in a change of 1.04 J/m², against a bar of 0.45 and 0.54 for predicting no change"}}, "known_limit": "Against measurements of liquid metals on crystals with a gap, this method's works of separation did worse than predicting no change. They are those of ideal, clean faces, and can be many times the measured ones, above all on diamond, SiC and nitrides.", "warnings": ["Nothing tests how far the two crystals would react in time, or whether this interface could be grown. Other faces, endings or oxygen contents can give very different values."], "substrate": {"formula": "HfS3", "space_group": "P2_1/m", "lattice_lengths_A": [5.096, 3.591, 8.996], "face": "(001)", "cells_in_the_ending": 1, "outer_planes_before_relaxing": "S₂, Hf at 1.6 Å, S at 2.5 Å", "on_the_relaxed_bare_face": "each element's outermost atom lies at a depth of 0.0 Å for S and 1.6 Å for Hf", "hse06_gap_eV": 1.94, "r2scan_rvv10_gap_without_spin_orbit_coupling_eV": 1.41, "spin_orbit_coupling_included": true, "bare_ionisation_energy_eV": 6.54, "bare_electron_affinity_eV": 4.6}, "film": {"formula": "Co", "space_group": "Fm-3m", "lattice_lengths_A": [3.502, 3.502, 3.502], "face": "(110)", "cells_in_the_ending": 1, "outer_planes_before_relaxing": "Co, Co at 1.2 Å, Co at 2.5 Å", "note": "The lattice lengths are the unstrained crystal's, and the bare levels the strained film's.", "bare_work_function_eV": 4.51}, "fit": "2 cells of Co(110) on 1 of HfS₃(001), with [001] along [010], in 18.3 Å² and 44 atoms; the film is strained by +2.9% and +2.5% in the plane and −3.0% along its normal", "values": {"electron_barrier_eV": 0.26, "hole_barrier_eV": 1.68, "work_of_separation_J_per_m2": 1.84, "shortest_distance_across_A": 2.23, "interface_dipole_eV": -0.35}, "standard_errors": {}, "definitions": {"electron_barrier_eV": "The substrate's conduction edge less the Fermi level.", "hole_barrier_eV": "The Fermi level less the substrate's valence edge.", "work_of_separation_J_per_m2": "The energy to part the interface into two relaxed slabs, with the film still strained.", "shortest_distance_across_A": "The shortest distance between an atom of the substrate and one of the film.", "interface_dipole_eV": "How far joining raises the film's levels against the substrate's, from where a common vacuum level puts them."}, "search": ["the learned potential PET-MAD, with D3's dispersion, relaxed 32 placings, and has a work of separation of 2.81 J/m² for this one", "HfS₃ ends, before relaxing and in one cell of its face, in S₂, Hf at 1.6 Å, S at 2.5 Å", "the potential has no spin, and was given Ni in place of Co", "in the search, ferromagnetic Co kept its bulk's structure throughout"], "other_endings": [], "bonding": "shortest distance across 2.23 Å (Co–S, the film's atom first); contacts within 1.17 times their covalent radii and 0.7 Å of both atoms' shortest: Co–S 21.9 per nm² at 2.23 Å", "structure": {"cell_A": [[3.591, 0.0, 0.0], [0.0, 5.096, 0.0], [0.0, 0.0, 50.4]], "symbols": "S S Hf S S Hf S S S S Hf S S Hf S S S S Hf S S Hf S S Co Co Co Co Co Co Co Co Co Co Co Co Co Co Co Co Co Co Co Co", "substrate_atoms": 24, "positions_from_the_learned_potential_A": [[0.9, 4.94, 7.4], [0.89, 1.92, 7.41], [2.69, 0.88, 8.96], [2.69, 3.43, 9.86], [0.9, 0.87, 10.81], [0.9, 3.42, 11.71], [2.69, 2.38, 13.25], [2.69, 4.45, 13.27], [0.9, 1.02, 16.31], [0.9, 3.1, 16.33], [2.69, 2.05, 17.87], [2.69, 4.6, 18.77], [0.9, 2.05, 19.73], [0.9, 4.6, 20.63], [2.69, 3.56, 22.17], [2.69, 0.54, 22.19], [0.9, 2.2, 25.23], [0.9, 4.28, 25.25], [2.69, 3.23, 26.79], [2.7, 0.68, 27.73], [0.9, 3.23, 28.64], [0.9, 0.67, 29.57], [2.69, 4.43, 31.01], [2.69, 2.01, 31.01], [2.69, 0.68, 43.0], [0.9, 4.5, 41.79], [2.69, 0.68, 40.59], [0.9, 4.5, 39.39], [2.69, 0.68, 38.19], [0.9, 4.5, 36.99], [2.69, 0.68, 35.79], [0.9, 4.5, 34.59], [2.69, 0.68, 33.38], [0.9, 4.5, 32.18], [2.69, 3.23, 43.0], [0.9, 1.95, 41.79], [2.69, 3.23, 40.59], [0.9, 1.95, 39.39], [2.69, 3.23, 38.19], [0.9, 1.95, 36.99], [2.69, 3.23, 35.79], [0.9, 1.95, 34.59], [2.69, 3.23, 33.38], [0.9, 1.95, 32.18]], "relaxed_positions_A": [[0.9, 4.94, 7.4], [0.89, 1.92, 7.41], [2.69, 0.88, 8.96], [2.69, 3.43, 9.86], [0.9, 0.87, 10.81], [0.9, 3.42, 11.71], [2.69, 2.38, 13.25], [2.69, 4.45, 13.27], [0.9, 1.02, 16.31], [0.9, 3.1, 16.33], [2.69, 2.05, 17.87], [2.69, 4.6, 18.77], [0.9, 2.05, 19.73], [0.9, 4.6, 20.63], [2.69, 3.56, 22.17], [2.69, 0.54, 22.19], [0.9, 2.2, 25.23], [0.9, 4.28, 25.25], [2.69, 3.23, 26.79], [2.69, 0.68, 27.7], [0.9, 3.23, 28.62], [0.9, 0.68, 29.57], [2.69, 4.43, 30.95], [2.69, 2.02, 30.95], [2.69, 0.68, 43.11], [0.9, 4.5, 41.91], [2.69, 0.68, 40.71], [0.9, 4.5, 39.51], [2.69, 0.68, 38.3], [0.9, 4.5, 37.07], [2.69, 0.68, 35.84], [0.9, 4.5, 34.65], [2.69, 0.68, 33.44], [0.9, 4.52, 32.27], [2.69, 3.22, 43.11], [0.9, 1.95, 41.91], [2.69, 3.22, 40.71], [0.9, 1.95, 39.51], [2.69, 3.22, 38.3], [0.9, 1.95, 37.07], [2.69, 3.22, 35.84], [0.9, 1.95, 34.65], [2.69, 3.22, 33.44], [0.9, 1.93, 32.27]], "largest_force_eV_per_A": 0.041}, "run_times": ["structure search with the learned potential PET-MAD and D3 (44 atoms): 117 s on 16 vCPUs (AMD EPYC).", "r²SCAN+rVV10 potentials and edges of a bulk crystal in our DFT code (8 atoms): 7 s on 16 vCPUs (Intel Xeon).", "HSE06 band edges of a bulk crystal in our DFT code (8 atoms): 13 s on 16 vCPUs (Intel Xeon).", "r²SCAN+rVV10 relaxation of a slab in our DFT code, 3 runs (20 to 44 atoms): 26 to 410 s each on 16 vCPUs (AMD EPYC).", "r²SCAN+rVV10 single point of a slab in our DFT code, 3 runs (20 to 44 atoms): 40 to 207 s each on 16 vCPUs (AMD EPYC)."]}